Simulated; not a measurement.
{"series": "The size of Co on a site of Al in crystals with a gap, at the charge -1", "what_changes": "the host", "about": "These values are gathered from the members' own records, and the series may have further members that aren't given here. A pair of members is compared in the methods that have both. The methods disagree on it if two put it in opposite orders, each by more than any stated margin, and it's otherwise too close to tell if one is within that margin. Signs are counted likewise. A percentage is null where the mean size is within the margin. Agreement between methods doesn't show that they're right.", "quantities": [{"quantity": "the relaxation volume with the Fermi level tied to the valence band's edge, in Å³", "methods_and_checks": ["Plane-wave PAW DFT, from supercells' stresses, with each method on its own lattice. Against measurements, and as a share of their mean size, HSE06 missed the volumes of 12 dopants in Si, Ge, GaAs and diamond by 20% on average, the pressure shifts of 16 levels in Si, Ge, GaAs and InP by 19%, and the traceless dipoles of 6 defects in Si and diamond by 26%, with every clear sign right. Most of those levels' shifts are largely the band's own. No other host was checked, and so no oxide or nitride."], "members": [{"member": "rhombohedral LaAlO3", "HSE06": 9.2, "DD-r²SCAN": 9.1, "r²SCAN": 8.7}, {"member": "wurtzite AlN", "HSE06": 4.2, "DD-r²SCAN": 4.4, "r²SCAN": 3.7}, {"member": "zinc-blende AlAs", "HSE06": -0.2, "DD-r²SCAN": -0.7, "r²SCAN": -2.4}, {"member": "α-Al2O3", "HSE06": 5.8, "DD-r²SCAN": 5.8, "r²SCAN": 5.5}], "agreement": {"margin": 0.7, "all methods": {"on_each_member's_sign": {"agree": 3, "disagree": 0, "too_close_to_tell": 1}, "on_each_pair's_order": {"agree": 6, "disagree": 0}}, "DD-r²SCAN against HSE06": {"on_each_member's_sign": {"agree": 3, "disagree": 0, "too_close_to_tell": 1}, "on_each_pair's_order": {"agree": 6, "disagree": 0}, "mean_difference": -0.1, "mean_absolute_difference_as_percent_of_the_mean_size": 4.1, "mean_absolute_difference_in_changes_between_members_as_percent_of_their_mean_size": 7.4}, "r²SCAN against HSE06": {"on_each_member's_sign": {"agree": 3, "disagree": 0, "too_close_to_tell": 1}, "on_each_pair's_order": {"agree": 6, "disagree": 0}, "mean_difference": -0.875, "mean_absolute_difference_as_percent_of_the_mean_size": 18.0, "mean_absolute_difference_in_changes_between_members_as_percent_of_their_mean_size": 19.1}}}]}